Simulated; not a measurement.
{"film": "amorphous In–Ga–Zn oxide (In:Ga:Zn = 3:1:1)", "defect": "an added N₂ molecule", "series": "N₂ molecules in amorphous In–Ga–Zn oxide (In:Ga:Zn = 3:1:1), from site to site", "method": "Plane-wave PAW DFT in our DFT code, at the one k-point (¼, ¼, ¼) and at the film's own fixed lattice. r²SCAN found the structures, with the middle of a smooth cutoff at 330 eV in the searches and then at 540 eV. HSE06, DD-PBE0 and HISS are single points at those structures, at 510 eV. DD-PBE0 has 1/ε∞ = 0.26 of exact exchange, by the film's calculated ε∞, and HISS is a double range-separated hybrid. An even number of electrons was relaxed without spin, and then tested for a lower magnetic state in r²SCAN, but not in the hybrids. \"HSE06, relaxed\" is no single point, but has each structure converged again in HSE06. At each charge DFT relaxed starting structures about the site. Where a first round of those gave a form of the wanted sort, with an even number of electrons, a learned potential proposed more. The lowest form of that sort was taken, which needn't be the lowest in the cell. Where hops were searched, it then settled, step by step, into any lower minimum that it reaches with its charge kept, either over less than 0.2 eV or, if that minimum is no hop away, by a way no higher than its lowest hop. The film wasn't annealed about it. Only whole, neutral N₂ was searched. The first starts lay within about 3.5 Å of the chosen O, and were followed wherever they relaxed to. No dispersion correction was added, which would lower a molecule's energy in the film. Its turning and rattling are treated as harmonic vibrations, which is crude in a wide void. A formation energy counts from the free molecule at rest. The edges are from a 2×2×2 mesh through Γ. Electrons that spread over more than a quarter of the atoms are the band's, and give no value. Atoms' charges and spins, lengths and harmonic wavenumbers are r²SCAN's, the last with all but the defect's own atoms held. A free energy adds the ideal gases, those atoms' modes and an O₂'s spin states, less the chosen O's three modes for each O of the film that those atoms include or replace, and no other change in the film's vibrations or edges. To see whether the glass itself had relaxed, each of r²SCAN's forms was undone and relaxed, which can miss a gain. A form one hop away wasn't, and may include one. It's the end of a hop that was recorded, and others may end lower. In, Ga and Zn count as bonded to O, F or N within 2.65, 2.35 and 2.5 Å, and to Cl within 0.35 more. Two anions are bonded within 2.1 Å, or 2.3 with Cl. A metal's count of O leaves out an added O₂. Its bond to O is broken or made if it passes that length by 0.15 Å on both sides. Coordinates are in Å from the middle of the defect's anions, or from the O that has most of a lone hole, as are a form's distances to the chosen site and to other forms. The film's change leaves out any atom that is added or taken out, with its bonds.", "film's_making": "The film is modelled by 8 cubic, periodic and stoichiometric cells of 168 atoms, with no surface and no hydrogen of their own. A learned potential cooled each from a melt, at 10 K/ps from 1,900 to 700 K, at no pressure. r²SCAN relaxed the cells to zero pressure, though a cube keeps a shear stress of about 1 GPa, and aged them: it put a vacancy (neutral, and +2) or a proton at each O, or a hydride beside each metal atom, relaxed, undid that and relaxed again, and kept any form that was over 0.04 eV lower with no O–O or metal–metal bond. A wider search can still find lower ones. A sputtered or ALD film isn't made so, and its structure may differ.", "known_errors": "At 30 sites of ten such defects in three compositions, r²SCAN's search was repeated with up to twice the starts and other random shakes. Of their 55 forms, 51 kept their energy within 0.05 eV. The other four differed by 0.3 to 0.5 eV (20 to 35% of r²SCAN's mean gap), two each way, so a search can miss a lower form. In cells four times as large, relaxed again in r²SCAN at the lower cutoff and with no new search, 55 formation energies moved by 0.13 eV, and 39 levels by 0.12 (root mean squares; both about 9% of that gap). Those of charged added O, of two holes and of two trapped electrons moved by up to 0.5. At the same structures, 16 r²SCAN levels differed in VASP by 0.04 eV, and 47 formation energies by 0.08 (root mean squares; 3 and 6% of that gap).", "lab_check": "No energy or level of this defect in an amorphous film was compared with a measurement, so those and their trends with composition are unchecked.", "cell": {"atoms": "In42 Ga14 Zn14 O98", "side_Å": 12.91, "film's_density_g/cm³": 6.27}, "site": "cell 2, site 113, an O that was chosen beside its cell's widest void", "cell's_gap_eV": {"r²SCAN": 1.07, "HSE06": 2.12, "DD-PBE0": 2.9, "HISS": 3.01, "HSE06, relaxed": 2.19}, "charges": [{"charge": "0", "starting_structures": "27", "it_is": "an N₂ molecule", "bonds": ["N–N at 1.093 Å"], "its_anions": [{"atom": "N", "its_metals_(and_how_many_O_each_has)": "none", "Bader_charge_e": -0.03}, {"atom": "N", "its_metals_(and_how_many_O_each_has)": "none", "Bader_charge_e": -0.03}], "from_the_chosen_site_Å": 2.61, "film's_change": {"furthest_move": "O by 0.13 Å"}, "atoms_within_3.5_Å_xyz": "N -0.27 0.05 -0.47; N 0.27 -0.05 0.47; O -0.99 2.31 1.07; O 2.13 -2.05 0.32; O 1.00 -1.71 -2.48; O -1.32 -2.62 -1.25; In -2.23 0.87 2.12; In 0.64 -3.06 -0.69; O 2.90 0.38 -1.41; In 1.16 -0.44 3.05; In -1.91 1.25 -2.49; O 1.65 3.00 -0.27; O -3.35 -0.48 0.86", "its_own_atoms'_wavenumbers_cm⁻¹": [2406, 210, 183, 164, 99, 95], "formation_energy_eV": {"r²SCAN": 0.1, "HSE06": 0.4, "DD-PBE0": 0.38, "HISS": 0.25, "HSE06, relaxed": 0.4}, "to_add_for_a_free_energy_eV": {"against": "1 bar of N₂", "100 °C": 0.56}}], "note_on_the_runs": "A run of rough relaxations has up to four, with the time of all and the steps of the longest.", "run_times": ["rough r²SCAN relaxations of a search, in our DFT code, 9 runs (168 to 170 atoms): 83 to 1,857 s each on 4 vCPUs (AMD EPYC, Intel Xeon).", "relaxations with a learned potential, and not DFT (170 atoms): 8 s on one shared H100.", "r²SCAN relaxation and single point, in our DFT code (170 atoms): 447 s on 8 vCPUs (AMD EPYC 9755).", "single points in HSE06, DD-PBE0, HISS, with the search for lower states, in our DFT code (170 atoms): 52 s on one H100.", "HSE06 relaxation and single point, in our DFT code (170 atoms): 24 s on one H100.", "r²SCAN force constants by finite differences, in our DFT code, 2 runs (168 to 170 atoms): 560 to 614 s each on 8 vCPUs (AMD EPYC 9755, Intel Xeon).", "the molecule N₂ in each method, with its modes, in our DFT code (2 atoms): 130 s on 8 vCPUs (AMD EPYC).", "r²SCAN relaxation and single point, in our DFT code (168 atoms): 20 s on one H200.", "single points in HSE06, DD-PBE0, HISS, with the search for lower states, in our DFT code (168 atoms): 60 s on one H200.", "HSE06 relaxation and single point, in our DFT code (168 atoms): 28 s on one H200.", "single points in r²SCAN, HSE06, DD-PBE0, HISS, with the search for lower states, in our DFT code (168 atoms): 138 s on one H200.", "single points in HSE06, with the search for lower states, in our DFT code (168 atoms): 41 s on one H200."]}